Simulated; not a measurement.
{"property": "nucleation of a metal on a surface: a small cluster, flat against heaped", "metal": "Mn", "atoms": 4, "substrate": "Cu(100)", "series": ["Mn clusters on Cu(100), by the number of atoms", "Clusters of 4 atoms on Cu(100), by the metal", "Clusters of 4 Mn atoms, by the substrate"], "slab": "The slab was cut from the bulk crystal, and its lowest 32 atoms are held. Its cell has 80 atoms.", "method": "Plane-wave PAW DFT, with a dipole correction, a 3×3 k-mesh and 0.15 eV of Gaussian smearing, from which the energies are extrapolated to none. r²SCAN+rVV10 (cutoff 510 eV) chose the structures. RPBE (420 eV) and PBEsol (420 eV) relaxed those again wherever they give a value, with no wider search. Each of these has its own lattice constant. In the DFT code each final energy had a search for lower electronic states with collinear spins, which doesn't try every magnetic order. There is no spin–orbit, zero-point or thermal term, and no vibrations were calculated. The free atom is in each method's lowest state, which needn't be the real atom's.", "search": "The learned potentials PET-MAD-S v1.6.0 and PET-OMat-S v1.0.0 (with D3) relaxed 240 random, grown and altered starts, and any that split or came within 4.3 Å of its periodic image was dropped. r²SCAN+rVV10 at 450 eV on a 2×2 k-mesh shifted off Γ began to relax 12 of their low structures, and went on with 9, of which 3 had the full settings. A potential also chose some of the relaxations' steps, but every structure here ends on DFT's own forces (at most 0.06 eV/Å, or 0.08 in the other relaxed methods).", "definitions": "A cluster is heaped if an atom sits on top of others, or stands over 1.2 Å above one and clearly further from the slab, so an upright one counts. Any other is called flat, and can be tilted, puckered or even three-dimensional. Either may be a saddle. One under which a bond of the slab has parted counts apart, as reacted. Reactions, alloying and defects weren't searched for. But for their difference, the energies are of the lower of flat and heaped, and a positive binding is a gain.", "known_errors": "This method missed our own marks against measurements. In r²SCAN+rVV10, dimers' binding on metals had a median error of 47% (0.09 eV; always guessing the measured median gives 34%), too strong in 6 of 14, with the right sign in 10 of 11 changes over 0.1 eV. Lone atoms' binding, nearly all on metals, had a median error of 26% (0.53 eV; always guessing the measured median gives 15%), too strong in 21 of 26, with the right sign in 48 of 62 changes over 0.1 eV. Whether the flat cluster of six is the lower gave the observed wetting in 50 of 59 pairs, and wrongly said 'wets' in 9 and 'does not wet' in 0, while guessing that metals alone are wetted gets 50. No nitride, silica or passivated face was among these. A search of twice the effort from another seed, on 25 random pairs of this sort, ended over 0.1 eV lower for 8 of 129 structures and as much higher for 1 (by at most 1.2 eV, or 11% of that one's binding against free atoms). It found 6 forms that the first hadn't, and missed 3. With a denser mesh (and a metal one layer thicker) or a wider sheet, the binding per atom of 12 clusters of four against free atoms moved by at most 0.09 eV (2%). Heaped less flat moved by at most 0.11 eV (10% of its mean size), but for one case whose new search missed the lowest heap, by 2.0 eV.", "energies_eV": {"binding per atom, against lone adatoms": {"r²SCAN+rVV10": 0.26, "RPBE": 0.35, "PBEsol": 0.44}, "binding of the last atom, against a lone adatom": {"r²SCAN+rVV10": 0.43, "RPBE": 0.62, "PBEsol": 0.8}, "binding per atom, against free atoms": {"r²SCAN+rVV10": 3.08, "RPBE": 2.5, "PBEsol": 3.48}, "binding against two clusters, of 2 and 2 atoms": {"r²SCAN+rVV10": 0.45, "RPBE": 0.65, "PBEsol": 0.88}}, "agreement_on_the_sign": {"binding per atom, against lone adatoms": "all 3 methods agree"}, "forms_not_found": {"heaped": "Of the heaped structures that r²SCAN+rVV10 followed, 5 became flat."}, "structures_in_r²SCAN+rVV10": {"surface_cell_ang": [[10.07, 0.0], [0.0, 10.07]], "flat": {"shape": "planar", "raised_atoms": 0, "distances_between_neighbours_ang": [2.71, 2.71, 2.71, 2.71], "each_atom's_nearest_in_the_slab_ang": ["Cu 2.49, Cu 2.55, Cu 2.55, Cu 2.61", "Cu 2.49, Cu 2.55, Cu 2.55, Cu 2.62", "Cu 2.49, Cu 2.55, Cu 2.55, Cu 2.62", "Cu 2.49, Cu 2.55, Cu 2.55, Cu 2.61"], "heights_over_the_clean_slab's_highest_atom_but_H_ang": [1.83, 1.83, 1.83, 1.83], "largest_move_of_a_slab_atom_but_H_ang": 0.09, "bader_charge_e": 1.57, "atoms'_Hirshfeld_moments_muB": [4.5, -4.5, -4.5, 4.5], "moment_of_the_cell_muB": 0.0, "work_function_eV": 4.04, "binding_within_the_cluster_lifted_off_and_frozen_eV": 2.92, "binding_of_that_frozen_cluster_to_the_slab_eV": 9.4, "distance_to_its_periodic_image_ang": 7.4, "atoms_from_its_middle_ang": ["Mn -1.35 1.35 0.00", "Mn -1.36 -1.36 0.00", "Mn 1.36 1.36 0.00", "Mn 1.35 -1.35 0.00"], "nearest_slab_atoms_ang": ["Cu -2.55 -2.55 -1.83", "Cu 2.55 2.55 -1.83", "Cu -2.55 2.55 -1.83", "Cu 2.55 -2.55 -1.83", "Cu -2.59 0.00 -1.78", "Cu 0.00 2.59 -1.78", "Cu 0.00 -2.59 -1.78", "Cu 2.59 0.00 -1.78", "Cu 0.00 0.00 -1.78"]}}, "lone_adatom": {"binding_against_the_free_atom_eV": {"r²SCAN+rVV10": 2.82, "RPBE": 2.15, "PBEsol": 3.04}, "in_r²SCAN+rVV10": {"each_atom's_nearest_in_the_slab_ang": ["Cu 2.52, Cu 2.52, Cu 2.52, Cu 2.52"], "heights_over_the_clean_slab's_highest_atom_but_H_ang": [1.79], "largest_move_of_a_slab_atom_but_H_ang": 0.03, "bader_charge_e": 0.53, "atoms'_Hirshfeld_moments_muB": [4.8], "moment_of_the_cell_muB": 5.1, "work_function_eV": 4.2}}, "free_atom's_unpaired_electrons": {"r²SCAN+rVV10": 5.0, "RPBE": 5.0, "PBEsol": 5.0}, "clean_slab_in_r²SCAN+rVV10": {"work_function_eV": 4.6}, "other_runs": "Those of the lone adatom, the clean slab and the other references are in this pair's record of two atoms, and each smaller cluster's in its own.", "run_times": ["search for a cluster's structures on the learned potential PET-MAD-S v1.6.0 (84 atoms): 911 s on 8 vCPUs (AMD EPYC).", "search for a cluster's structures on the learned potential PET-OMat-S v1.0.0 (84 atoms): 236 s on 8 vCPUs (AMD EPYC).", "r²SCAN+rVV10 points of a first look at a cluster (first steps chosen on PET-MAD-S v1.6.0, corrected to them), in the DFT code, 2 runs (84 atoms): 514 to 636 s each on 8 vCPUs (AMD EPYC, Intel Xeon).", "r²SCAN+rVV10 points of a first look at a cluster (first steps chosen on PET-OMat-S v1.0.0, corrected to them), in the DFT code, 10 runs (84 atoms): 448 to 955 s each on 8 vCPUs (AMD EPYC, AMD EPYC 9755, Intel Xeon).", "r²SCAN+rVV10 points that relax a cluster (first steps chosen on PET-OMat-S v1.0.0, corrected to them), in the DFT code, 6 runs (84 atoms): 922 to 1,336 s each on 8 vCPUs (AMD EPYC, AMD EPYC 9755, Intel Xeon).", "r²SCAN+rVV10 points that relax a cluster (first steps chosen on PET-MAD-S v1.6.0, corrected to them), in the DFT code (84 atoms): 1,434 s on 8 vCPUs (AMD EPYC).", "r²SCAN+rVV10 points that relax a cluster, with the search for lower states (first steps chosen on PET-OMat-S v1.0.0, corrected to them), in the DFT code, 3 runs (84 atoms): 2,874 to 10,299 s each on 16 vCPUs (Intel Xeon).", "r²SCAN+rVV10 points that relax a cluster, with the search for lower states, in the DFT code (84 atoms): 2,392 s on 16 vCPUs (AMD EPYC 9755).", "RPBE points that relax a cluster, with the search for lower states (first steps chosen on PET-OMat-S v1.0.0, corrected to them), in the DFT code (84 atoms): 731 s on 16 vCPUs (AMD EPYC).", "PBEsol points that relax a cluster, with the search for lower states (first steps chosen on PET-OMat-S v1.0.0, corrected to them), in the DFT code (84 atoms): 1,133 s on 16 vCPUs (AMD EPYC).", "r²SCAN+rVV10 single points of a cluster lifted off its slab, with the search for lower states, in the DFT code (4 atoms): 383 s on 8 vCPUs (AMD EPYC 9755)."]}